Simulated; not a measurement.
{"formula": "FrLaZnTe3", "space_group": "Cmcm", "property": "Bader charges", "method": {"name": "r²SCAN+rVV10, with Bader's analysis of the density", "program": "our DFT code", "known_error": "In our tests on over 100 crystals, our DFT code's and VASP's mean charges of an element differed by 0.01 e in the median, and by about 0.3 e at most, in perchlorates, where our DFT code's match a calculation with all the electrons."}, "notes": ["A Bader charge is not an oxidation state: in a salt it's usually smaller, and in an alloy it also counts how the atoms share the space.", "Our own script averages the atoms' charges, and gives any maximum of the density on a bond between two like atoms of a non-metal or metalloid to those atoms.", "The values leave out spin–orbit coupling.", "The remaining notes are on the crystal's structure and ground state.", "Nearly all the compounds of Fr from which the hull is built are copies of like elements' compounds, so a missing competing phase is likelier than usual.", "The gap in r²SCAN+rVV10 is typically 20 to 30% too narrow, by our tests.", "With spin–orbit coupling a gap in r²SCAN+rVV10 is usually too narrow, so it needn't be nearer the real one than the gap without."], "values": {"mean_charges_e": {"Fr": 0.79, "La": 1.75, "Zn": 0.53, "Te": -1.02}, "mean_basin_volumes_Å3": {"Fr": 44.8, "La": 23.1, "Zn": 17.3, "Te": 49.7}}, "structure": {"cell": {"a": 4.55, "b": 16.986, "c": 12.143}, "sites": [["Fr", "4c", 0, 0.2591, 0.25], ["La", "4a", 0, 0, 0], ["Zn", "4c", 0, 0.5413, 0.25], ["Te", "4c", 0, 0.9446, 0.25], ["Te", "8f", 0, 0.375, 0.5666]], "relaxed_in": "r²SCAN+rVV10", "starting_structure": "a guess, made by putting other elements into another crystal's structure, with its cell estimated from like compounds, by learned potentials and a fit to DFT's volumes"}, "ground_state": {"method": "r²SCAN+rVV10", "program": "our DFT code", "energy_above_hull_meV_per_atom": 0, "magnetic_order": "none"}, "run_times": {"this_property": ["Our DFT code, r²SCAN+rVV10 single point with Bader charges (12 atoms, 96 k-points): 1.7 min on 4 vCPUs (Intel Xeon)."]}}